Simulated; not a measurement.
{"formula": "Ca6RhAu2", "space_group": "P-62m", "property": "plasma frequency and Fermi velocity", "method": {"name": "r²SCAN", "program": "The DFT code and BoltzTraP2 26.3.1", "known_error": "In our tests on 28 metals, its plasma frequencies missed the measured ones by 13% in the median and were mostly too high, most of all in the magnets Fe and FeSn, at 1.7 and 2.6 times the measured."}, "notes": ["BoltzTraP2 interpolated the bands from 480 irreducible k-points. The sums over the Fermi surface are at 300 K, without spin–orbit coupling. The plasma frequency is Drude's, unscreened. All electrons are taken to have one mean free path λ, which isn't calculated. Correlations that make electrons heavier are left out."], "values": {"plasma_frequency_eV": 2.51, "rms_fermi_velocity_1e5_m_per_s": 4.19, "resistivity_times_mean_free_path_1e-16_ohm_m2": 35.6, "lowest_plasma_frequency_eV": 2.33, "highest_plasma_frequency_eV": 2.84, "resistivity_times_mean_free_path_along_best_axis_1e-16_ohm_m2": 27.6, "resistivity_times_mean_free_path_along_worst_axis_1e-16_ohm_m2": 41.7}, "structure": {"cell": {"a": 8.051, "c": 4.354}, "sites": [["Ca", "3f", 0.4063, 0, 0], ["Ca", "3g", 0.7529, 0, 0.5], ["Rh", "1a", 0, 0, 0], ["Au", "2d", "1/3", "2/3", 0.5]], "relaxed_in": "r²SCAN", "starting_structure": "a guess, made by putting other elements into another crystal's structure, and relaxing or resizing it with learned potentials"}, "ground_state": {"method": "r²SCAN", "program": "dft", "energy_above_hull_meV_per_atom": 0, "magnetic_order": "none"}, "notes_on_the_results": {"notes": ["The plasma frequency is 2.33 eV in the ab plane and 2.84 along c, with a root mean square of 2.51. On their own k-mesh, these sums have 0.37 states per eV and atom at the Fermi level.", "The resistivity times λ is 41.7 × 10⁻¹⁶ Ω m² in the ab plane and 27.6 along c, with a harmonic mean of 35.6."]}, "run_times": {"this_property": ["r²SCAN single point with band energies, 2 runs (9 atoms, 225 k-points): 31 s (bands at 42 k-points) and 35 s (bands at 80 k-points) on 4 vCPUs (AMD EPYC).", "r²SCAN single point with band energies, 5 runs (9 atoms, 225 k-points): from 13 s (bands at 209 k-points) to 22 s (bands at 320 k-points) on 16 vCPUs (AMD EPYC), summing to 98 s.", "BoltzTraP2, band interpolation and Boltzmann transport, 4 runs (9 atoms, 6 bands): from 2 s (42 irreducible k-points) to 4 s (480 irreducible k-points) on 4 vCPUs (AMD EPYC), summing to 12 s.", "Together these used 31 vCPU-minutes."]}}